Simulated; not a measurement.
{"material": "I4/mmm Ca₄P₂O(001) on I4/mmm Ba₂ZnN₂(001)", "family": "junctions of semiconductors and insulators", "design": {"substrate": "Ba2ZnN2", "film": "Ca4P2O", "fit": 1}, "method": "One abrupt interface between two stoichiometric slabs in vacuum, at 0 K, with the film strained to the substrate. Indices are on the axes of each space group's standard setting. Each crystal was relaxed beforehand in r²SCAN+rVV10 in VASP. The learned potential PET-MAD ranked its faces and endings, and with D3 chose the arrangement, and but for magnetic metals and some other magnets set the film's thinning and inner displacements and each slab's far face, which DFT holds as they are. r²SCAN+rVV10 in our DFT code (PAW, 480 eV, dipole correction) relaxed up to 6 Å on each side of the interface, and the same atoms of each slab alone, for up to three pairs of endings. The values are those of the pair with the highest work of separation less the cost of its two cuts, which is the potential's less what the bare slabs gain in DFT. Band edges are those of the unstrained bulk crystals in HSE06, plus any spin–orbit shift from r²SCAN in VASP, lined up by the atoms' potentials in each slab's middle, and followed to the interface along any field there.", "check_against_measurements": {"summary": "The valence offsets were compared with published measurements on 103 pairs, whatever face was measured, and the conduction offsets on 40, many of them derived from measured gaps. They were 0.91 and 0.93 eV off (root mean square). Half of the valence offsets were within 0.38 eV, but 19 missed by over 1 eV, and the worst by 3.9 eV. Sorted afterwards, those with a face that is said to be made neutral by a partly filled plane, or with a warning of a field, did no better than predicting no change, and those with a gap of over 6 eV were about 1.2 eV off. The work and the dipole are unchecked. About a fifth of the library was added after this comparison: most of its magnets, ordered alloys and semimetals, every crystal of over 24 atoms, and those with Pr, Nd or a noble gas.", "properties": {"valence offset": {"bar": "missed, with a mean error in a change of 0.92 eV, against a bar of 0.35 and 1.76 for predicting no change", "least_change_taken_as_resolved": "0.95 eV"}, "conduction offset": {"bar": "missed, with a mean error in a change of 0.70 eV, against a bar of 0.35 and 1.42 for predicting no change", "least_change_taken_as_resolved": "0.95 eV"}}}, "known_limit": "Our DFT code often warns that a k-mesh, which is shifted off Γ, lacks the crystal's symmetry. For 107 bulk crystals with that warning, the HSE06 gaps were within 0.1 eV of VASP's. Its effect on the slabs is untested.", "warnings": ["Nothing tests how far the two crystals would react in time, or whether this interface could be grown. Other faces, endings or oxygen contents can give very different values."], "caution": "Some of these results are doubtful; see the notes after them.", "substrate": {"formula": "Ba2ZnN2", "space_group": "I4/mmm", "lattice_lengths_A": [4.146, 4.146, 12.914], "face": "(001)", "cells_in_the_ending": 1, "outer_planes_before_relaxing": "BaN, Zn at 2.0 Å", "on_the_relaxed_bare_face": "each element's outermost atom lies at a depth of 0.0 Å for Ba, 0.3 Å for N and 2.1 Å for Zn", "hse06_gap_eV": 1.18, "r2scan_rvv10_gap_without_spin_orbit_coupling_eV": 0.67, "spin_orbit_coupling_included": true, "bare_ionisation_energy_eV": 1.7, "bare_electron_affinity_eV": 0.52}, "film": {"formula": "Ca4P2O", "space_group": "I4/mmm", "lattice_lengths_A": [4.483, 4.483, 15.008], "face": "(001)", "cells_in_the_ending": 1, "outer_planes_before_relaxing": "Ca, P at 0.6 Å, Ca₂O at 2.6 Å", "on_the_relaxed_bare_face": "each element's outermost atom lies at a depth of 0.0 Å for Ca, 0.4 Å for P and 2.4 Å for O", "note": "The lattice lengths are the unstrained crystal's, and the bare levels the strained film's.", "hse06_gap_eV": 2.04, "r2scan_rvv10_gap_without_spin_orbit_coupling_eV": 1.58, "spin_orbit_coupling_included": false, "bare_ionisation_energy_eV": 4.2, "bare_electron_affinity_eV": 2.17}, "fit": "4 cells of Ca₄P₂O(001) on 5 of Ba₂ZnN₂(001), with [100] along [2-10], in 85.9 Å² and 184 atoms; the film is strained by +3.4% and +3.4% in the plane and −1.4% along its normal", "values": {"valence_offset_eV": -0.07, "conduction_offset_eV": 0.78, "work_of_separation_J_per_m2": 1.03, "shortest_distance_across_A": 2.3, "interface_dipole_eV": 2.43, "alignment": "between types I and II, as the two valence edges are nearly level"}, "standard_errors": {}, "definitions": {"valence_offset_eV": "The film's valence edge less the substrate's.", "conduction_offset_eV": "The film's conduction edge less the substrate's.", "work_of_separation_J_per_m2": "The energy to part the interface into two relaxed slabs, with the film still strained.", "shortest_distance_across_A": "The shortest distance between an atom of the substrate and one of the film.", "interface_dipole_eV": "How far joining raises the film's levels against the substrate's, from where a common vacuum level puts them."}, "search": ["the learned potential PET-MAD, with D3's dispersion, relaxed 32 placings, and has a work of separation of 1.04 J/m² for this one", "Ba₂ZnN₂ ends, before relaxing and in one cell of its face, in BaN, Zn at 2.0 Å", "Ca₄P₂O ends, before relaxing and in one cell of its face, in Ca, P at 0.6 Å, Ca₂O at 2.6 Å"], "other_endings": [], "bonding": "shortest distance across 2.30 Å (Ca–N, the film's atom first); contacts within 1.17 times their covalent radii and 0.7 Å of both atoms' shortest: Ca–N 4.7 per nm² at 2.30–2.36 Å, P–Ba 8.1 per nm² at 3.18–3.58 Å", "structure": {"cell_A": [[4.146, 8.292, 0.0], [-8.292, 4.146, 0.0], [0.0, 0.0, 60.48]], "symbols": "Ba N Zn N Ba Ba N Zn N Ba Ba N Zn N Ba Ba N Zn N Ba Ba N Zn N Ba Ba N Zn N Ba Ba N Zn N Ba Ba N Zn N Ba Ba N Zn N Ba Ba N Zn N Ba Ba N Zn N Ba Ba N Zn N Ba Ba N Zn N Ba Ba N Zn N Ba Ba N Zn N Ba Ba N Zn N Ba Ba N Zn N Ba Ba N Zn N Ba Ba N Zn N Ba Ba N Zn N Ba Ca P Ca Ca O P Ca Ca P Ca Ca O P Ca Ca P Ca Ca O P Ca Ca P Ca Ca O P Ca Ca P Ca Ca O P Ca Ca P Ca Ca O P Ca Ca P Ca Ca O P Ca Ca P Ca Ca O P Ca Ca P Ca Ca O P Ca Ca P Ca Ca O P Ca Ca P Ca Ca O P Ca Ca P Ca Ca O P Ca", "substrate_atoms": 100, "positions_from_the_learned_potential_A": [[-4.14, 4.14, 7.45], [-2.06, 6.22, 7.84], [-2.07, 6.22, 9.64], [-2.08, 6.22, 11.46], [-0.0, 8.29, 11.6], [-2.07, 6.22, 14.04], [-0.0, 8.29, 14.22], [-4.15, 4.15, 16.04], [-4.15, 4.15, 17.87], [-2.07, 6.22, 18.05], [-4.15, 4.15, 20.49], [-2.07, 6.22, 20.67], [-2.07, 6.22, 22.5], [-2.07, 6.22, 24.32], [-0.0, 8.29, 24.5], [-2.02, 6.22, 26.95], [-0.01, 8.26, 27.21], [-3.9, 4.39, 29.01], [-0.14, 8.92, 30.81], [-2.24, 7.05, 31.13], [-4.14, 8.29, 7.45], [-2.06, 10.36, 7.84], [-2.07, 10.36, 9.64], [-2.08, 10.37, 11.46], [-4.15, 4.14, 11.6], [-2.07, 10.36, 14.04], [-4.15, 4.15, 14.22], [-4.15, 8.29, 16.04], [-4.15, 8.29, 17.87], [-2.07, 10.36, 18.05], [-4.15, 8.29, 20.49], [-2.07, 10.36, 20.67], [-2.07, 10.36, 22.5], [-2.07, 10.36, 24.32], [-4.15, 4.15, 24.5], [-2.05, 10.39, 26.95], [-4.19, 4.05, 27.25], [-4.1, 8.39, 28.61], [-3.62, 4.69, 30.8], [-2.13, 10.77, 30.85], [-8.28, 4.14, 7.45], [-6.21, 6.22, 7.84], [-6.22, 6.22, 9.64], [-6.22, 6.22, 11.46], [-4.15, 8.29, 11.6], [-6.22, 6.22, 14.04], [-4.15, 8.29, 14.22], [0.0, 0.0, 16.04], [0.0, 0.0, 17.87], [-6.22, 6.22, 18.05], [-8.29, 4.15, 20.49], [-6.22, 6.22, 20.67], [-6.22, 6.22, 22.5], [-6.22, 6.22, 24.32], [-4.15, 8.29, 24.5], [-6.22, 6.18, 26.92], [-4.28, 8.04, 26.89], [3.97, 8.27, 28.99], [-3.75, 8.98, 30.24], [-6.12, 5.91, 30.95], [0.01, 4.14, 7.45], [2.08, 6.22, 7.84], [2.08, 6.22, 9.64], [2.07, 6.22, 11.46], [4.14, 8.29, 11.6], [2.07, 6.22, 14.04], [4.15, 8.29, 14.22], [-0.0, 4.15, 16.04], [-0.0, 4.15, 17.87], [2.07, 6.22, 18.05], [0.0, 4.15, 20.49], [2.07, 6.22, 20.67], [2.07, 6.22, 22.5], [2.07, 6.22, 24.32], [4.15, 8.29, 24.5], [2.03, 6.23, 26.93], [4.08, 8.21, 27.19], [0.23, 4.05, 29.01], [3.93, 8.36, 30.84], [2.3, 5.85, 31.08], [0.01, 8.29, 7.45], [-2.06, 2.07, 7.84], [-2.07, 2.07, 9.64], [-2.08, 2.08, 11.46], [-0.0, 4.14, 11.6], [-2.07, 2.07, 14.04], [-0.0, 4.15, 14.22], [-0.0, 8.29, 16.04], [-0.0, 8.29, 17.87], [-2.07, 2.07, 18.05], [0.0, 8.29, 20.49], [-2.07, 2.07, 20.67], [-2.07, 2.07, 22.5], [-2.07, 2.07, 24.32], [-0.0, 4.15, 24.5], [-2.07, 2.08, 26.9], [-0.06, 4.12, 27.22], [-0.03, 8.52, 29.02], [0.57, 3.82, 30.8], [-1.99, 2.28, 30.67], [-0.99, 9.45, 53.03], [-2.03, 2.18, 52.59], [1.08, 8.41, 50.58], [-4.1, 3.22, 50.58], [-0.99, 9.44, 50.62], [-2.03, 2.19, 48.57], [1.08, 3.23, 48.0], [-2.03, 2.19, 45.72], [-0.99, 9.44, 45.16], [-4.1, 3.23, 43.16], [1.08, 8.41, 43.16], [-2.03, 2.19, 43.16], [-0.99, 9.44, 41.17], [-2.03, 2.19, 40.6], [-0.99, 9.44, 38.32], [-2.03, 2.19, 37.76], [1.1, 8.34, 35.89], [-4.15, 3.2, 35.88], [-0.96, 9.4, 35.84], [-1.98, 2.24, 33.85], [0.55, 3.67, 33.11], [-3.06, 5.31, 53.03], [0.04, 6.33, 52.59], [-0.99, 4.26, 50.58], [-2.03, 7.37, 50.58], [-3.07, 5.3, 50.62], [0.04, 6.33, 48.57], [3.15, 7.37, 48.0], [0.04, 6.34, 45.72], [-3.06, 5.3, 45.16], [-2.03, 7.37, 43.16], [-0.99, 4.26, 43.16], [0.04, 6.34, 43.16], [-3.07, 5.3, 41.17], [0.04, 6.34, 40.6], [-3.06, 5.3, 38.32], [0.05, 6.33, 37.76], [-1.01, 4.33, 35.89], [-2.09, 7.36, 35.65], [-3.11, 5.26, 35.84], [0.03, 6.36, 33.8], [3.58, 8.09, 33.06], [3.15, 7.38, 53.03], [-6.18, 4.26, 52.59], [-3.07, 10.48, 50.58], [0.04, 1.15, 50.58], [3.15, 7.37, 50.62], [-6.17, 4.26, 48.57], [-3.06, 5.3, 48.0], [-6.17, 4.26, 45.72], [3.16, 7.37, 45.16], [0.04, 1.15, 43.16], [-3.06, 10.48, 43.16], [-6.17, 4.26, 43.16], [3.15, 7.37, 41.17], [-6.17, 4.26, 40.6], [3.15, 7.37, 38.32], [-6.17, 4.26, 37.76], [-3.06, 10.42, 35.64], [0.09, 1.18, 35.9], [3.21, 7.41, 35.85], [-6.13, 4.22, 33.79], [-3.39, 4.77, 33.11], [1.08, 3.23, 53.03], [-4.1, 8.4, 52.59], [-5.14, 6.33, 50.58], [2.12, 5.3, 50.58], [1.08, 3.22, 50.62], [-4.1, 8.41, 48.57], [-0.99, 9.45, 48.0], [-4.1, 8.41, 45.72], [1.08, 3.23, 45.16], [2.12, 5.3, 43.16], [-5.14, 6.33, 43.16], [-4.1, 8.41, 43.16], [1.08, 3.22, 41.17], [-4.1, 8.41, 40.6], [1.08, 3.23, 38.32], [-4.1, 8.41, 37.76], [-5.16, 6.38, 35.68], [2.18, 5.31, 35.68], [1.04, 3.27, 35.87], [-4.23, 8.29, 33.62], [-0.25, 9.08, 33.07]], "relaxed_positions_A": [[-4.14, 4.14, 7.45], [-2.06, 6.22, 7.84], [-2.07, 6.22, 9.64], [-2.08, 6.22, 11.46], [-0.0, 8.29, 11.6], [-2.07, 6.22, 14.04], [0.0, 8.29, 14.22], [-4.15, 4.15, 16.04], [-4.15, 4.15, 17.87], [-2.07, 6.22, 18.05], [-4.15, 4.15, 20.49], [-2.07, 6.22, 20.67], [-2.07, 6.22, 22.5], [-2.07, 6.22, 24.32], [0.0, 8.29, 24.5], [-2.04, 6.22, 26.98], [-0.01, 8.28, 27.23], [-3.94, 4.35, 29.04], [-0.13, 8.88, 30.83], [-2.16, 6.96, 31.1], [-4.14, 8.29, 7.45], [-2.06, 10.36, 7.84], [-2.07, 10.36, 9.64], [-2.08, 10.37, 11.46], [-4.15, 4.14, 11.6], [-2.07, 10.36, 14.04], [-4.15, 4.15, 14.22], [-4.15, 8.29, 16.04], [-4.15, 8.29, 17.87], [-2.07, 10.36, 18.05], [-4.15, 8.29, 20.49], [-2.07, 10.36, 20.67], [-2.07, 10.36, 22.5], [-2.07, 10.36, 24.32], [-4.15, 4.15, 24.5], [-2.06, 10.39, 27.0], [-4.16, 4.07, 27.26], [-4.14, 8.34, 28.63], [-3.67, 4.64, 30.83], [-2.2, 10.71, 30.97], [-8.28, 4.14, 7.45], [-6.21, 6.22, 7.84], [-6.22, 6.22, 9.64], [-6.22, 6.22, 11.46], [-4.15, 8.29, 11.6], [-6.22, 6.22, 14.04], [-4.15, 8.29, 14.22], [0.0, 0.0, 16.04], [0.0, 0.0, 17.87], [-6.22, 6.22, 18.05], [-8.29, 4.15, 20.49], [-6.22, 6.22, 20.67], [-6.22, 6.22, 22.5], [-6.22, 6.22, 24.32], [-4.15, 8.29, 24.5], [-6.23, 6.18, 26.95], [-4.28, 8.06, 26.88], [4.0, 8.26, 29.03], [-3.8, 8.86, 30.27], [-6.07, 5.96, 31.02], [0.01, 4.14, 7.45], [2.08, 6.22, 7.84], [2.08, 6.22, 9.64], [2.07, 6.22, 11.46], [4.14, 8.29, 11.6], [2.07, 6.22, 14.04], [4.15, 8.29, 14.22], [0.0, 4.15, 16.04], [0.0, 4.15, 17.87], [2.07, 6.22, 18.05], [0.0, 4.15, 20.49], [2.07, 6.22, 20.67], [2.07, 6.22, 22.5], [2.07, 6.22, 24.32], [4.15, 8.29, 24.5], [2.04, 6.23, 26.96], [4.09, 8.22, 27.22], [0.2, 4.06, 29.04], [3.93, 8.31, 30.86], [2.25, 5.87, 31.08], [0.01, 8.29, 7.45], [-2.06, 2.07, 7.84], [-2.07, 2.07, 9.64], [-2.08, 2.08, 11.46], [-0.0, 4.14, 11.6], [-2.07, 2.07, 14.04], [0.0, 4.15, 14.22], [0.0, 8.29, 16.04], [0.0, 8.29, 17.87], [-2.07, 2.07, 18.05], [0.0, 8.29, 20.49], [-2.07, 2.07, 20.67], [-2.07, 2.07, 22.5], [-2.07, 2.07, 24.32], [0.0, 4.15, 24.5], [-2.07, 2.08, 26.92], [-0.04, 4.12, 27.23], [-0.02, 8.51, 29.04], [0.49, 3.82, 30.83], [-1.99, 2.26, 30.7], [-0.98, 9.47, 53.06], [-2.02, 2.2, 52.62], [1.09, 8.42, 50.61], [-4.09, 3.24, 50.61], [-0.98, 9.46, 50.66], [-2.02, 2.2, 48.6], [1.09, 3.24, 48.04], [-2.02, 2.2, 45.75], [-0.98, 9.46, 45.19], [-4.09, 3.24, 43.2], [1.09, 8.42, 43.2], [-2.02, 2.21, 43.19], [-0.98, 9.46, 41.2], [-2.02, 2.21, 40.64], [-0.98, 9.46, 38.36], [-2.02, 2.2, 37.79], [1.12, 8.37, 35.93], [-4.14, 3.21, 35.92], [-0.95, 9.41, 35.86], [-1.98, 2.24, 33.87], [0.52, 3.67, 33.16], [-3.05, 5.32, 53.06], [0.05, 6.34, 52.62], [-0.98, 4.28, 50.61], [-2.02, 7.39, 50.61], [-3.06, 5.31, 50.66], [0.05, 6.35, 48.6], [3.16, 7.39, 48.04], [0.06, 6.35, 45.75], [-3.05, 5.31, 45.19], [-2.02, 7.39, 43.2], [-0.98, 4.28, 43.2], [0.05, 6.35, 43.19], [-3.05, 5.31, 41.2], [0.05, 6.35, 40.64], [-3.05, 5.31, 38.36], [0.06, 6.35, 37.79], [-1.0, 4.33, 35.93], [-2.07, 7.37, 35.68], [-3.1, 5.28, 35.84], [0.05, 6.36, 33.83], [3.57, 8.07, 33.12], [3.16, 7.4, 53.06], [-6.17, 4.27, 52.62], [-3.06, 10.5, 50.61], [0.05, 1.17, 50.61], [3.16, 7.39, 50.66], [-6.16, 4.28, 48.6], [-3.05, 5.32, 48.04], [-6.16, 4.28, 45.75], [3.17, 7.39, 45.19], [0.05, 1.17, 43.2], [-3.05, 10.5, 43.2], [-6.16, 4.28, 43.19], [3.16, 7.38, 41.2], [-6.16, 4.28, 40.64], [3.16, 7.39, 38.36], [-6.16, 4.28, 37.79], [-3.04, 10.44, 35.68], [0.1, 1.2, 35.93], [3.22, 7.42, 35.86], [-6.14, 4.26, 33.83], [-3.39, 4.76, 33.17], [1.09, 3.25, 53.06], [-4.09, 8.42, 52.62], [-5.13, 6.35, 50.61], [2.13, 5.31, 50.61], [1.09, 3.24, 50.66], [-4.09, 8.42, 48.6], [-0.98, 9.46, 48.04], [-4.09, 8.42, 45.75], [1.09, 3.24, 45.19], [2.13, 5.31, 43.2], [-5.13, 6.35, 43.2], [-4.09, 8.42, 43.19], [1.09, 3.24, 41.2], [-4.09, 8.42, 40.64], [1.09, 3.24, 38.36], [-4.09, 8.42, 37.79], [-5.15, 6.4, 35.71], [2.17, 5.33, 35.7], [1.05, 3.29, 35.87], [-4.17, 8.35, 33.64], [-0.25, 9.07, 33.12]], "largest_force_eV_per_A": 0.031}, "notes_on_the_results": {"warnings": ["The slab of Ba₂ZnN₂ carries a field, by which its levels are put 0.15 eV lower at the interface than in its middle. The values are less sure for that.", "Alone, the slab of Ba₂ZnN₂ has states deep in its gap, as a face that isn't fully reconstructed does. Its bare levels, the dipole and the work may therefore be far from a real surface's, and so may the line-up where the crystals hardly bond."]}, "run_times": ["structure search with the learned potential PET-MAD and D3 (184 atoms): 328 s on 16 vCPUs (AMD EPYC).", "r²SCAN+rVV10 potentials and edges of a bulk crystal in our DFT code, 2 runs (5 to 7 atoms): 5 s each on 16 vCPUs (AMD EPYC).", "HSE06 band edges of a bulk crystal in our DFT code, 2 runs (5 to 7 atoms): 6 to 9 s each on 16 vCPUs (AMD EPYC, Intel Xeon).", "r²SCAN+rVV10 relaxation of a slab in our DFT code, 2 runs (100 to 184 atoms): 598 to 6,000 s each on 16 vCPUs (AMD EPYC, Intel Xeon).", "r²SCAN+rVV10 single point of a slab in our DFT code, 2 runs (100 to 184 atoms): 153 to 1,418 s each on 16 vCPUs (AMD EPYC, Intel Xeon).", "r²SCAN+rVV10 relaxation of a slab in our DFT code (84 atoms): 43 s on 16 vCPUs (Intel Xeon).", "r²SCAN+rVV10 single point of a slab in our DFT code (84 atoms): 52 s on 16 vCPUs (Intel Xeon)."]}